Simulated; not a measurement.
{"series": "Sn at the Σ9 (221)[1-10] symmetric tilt boundary of fcc metals", "what_changes": "the host", "about": "These values are gathered from the members' own records, and the series may have further members that aren't given here. A pair of members is compared in the methods that have both. The methods disagree on it if two put it in opposite orders, each by more than any stated margin, and it's otherwise too close to tell if one is within that margin. Signs are counted likewise. A percentage is null where the mean size is within the margin. Agreement between methods doesn't show that they're right.", "quantities": [{"quantity": "segregation energy, in eV: the guest's lowest form at the boundary less its lowest in the bulk, so negative where it's bound", "methods_and_checks": [{"for": ["Ni"], "about": "In our tests on 14 cases in metals, twice the area moved the lowest segregation energy by 0.04 eV on average (6% of the mean size, and at most 0.20 eV), and the change in the work of separation by 0.05 eV on average (5% of the mean size, and at most 0.39 eV). Harder searches on other potentials found a form over 0.05 eV lower, in the bulk or at the boundary, in none of 40 random cases, and on the faces in 1 of 40. This sort missed its lab check, of segregation energies in metals. Differences between guests' enthalpies in one metal were off by 0.43 eV, or 139% of their measured size. The median of three of our higher-energy boundaries stood for a polycrystal. Ours is the lowest site's energy at 0 K, while a measurement is made hot, and averages over many sites."}, {"for": ["Rh", "Au"], "about": "r²SCAN relaxations, from a learned potential's search, with the other methods as single points on those structures, scaled to their own lattices. They're at 0 K, with one guest in a small periodic cell. In our tests on 14 cases in metals, twice the area moved the lowest segregation energy by 0.04 eV on average (6% of the mean size, and at most 0.20 eV), and the change in the work of separation by 0.05 eV on average (5% of the mean size, and at most 0.39 eV). Harder searches on other potentials found a form over 0.05 eV lower, in the bulk or at the boundary, in none of 40 random cases, and on the faces in 1 of 40. This sort missed its lab check, of segregation energies in metals. Differences between guests' enthalpies in one metal were off by 0.43 eV, or 139% of their measured size. The median of three of our higher-energy boundaries stood for a polycrystal. Ours is the lowest site's energy at 0 K, while a measurement is made hot, and averages over many sites."}], "members": [{"member": "Ni"}, {"member": "Rh", "r²SCAN": -0.25, "PBEsol": -0.29, "RPBE": -0.25}, {"member": "Au", "r²SCAN": -0.35, "PBEsol": -0.37, "RPBE": -0.25}]}, {"quantity": "change in the ideal work of separation, in eV for each guest, when the boundary is parted into two free faces, with the guest in its lowest form on or just under either face", "methods_and_checks": [{"for": ["Ni"], "about": "In our tests on 14 cases in metals, twice the area moved the lowest segregation energy by 0.04 eV on average (6% of the mean size, and at most 0.20 eV), and the change in the work of separation by 0.05 eV on average (5% of the mean size, and at most 0.39 eV). Harder searches on other potentials found a form over 0.05 eV lower, in the bulk or at the boundary, in none of 40 random cases, and on the faces in 1 of 40. This sort passed its lab check, of the sign of a guest's effect on cohesion in metals. Most of those measurements are loose, and the size of the change is unchecked."}, {"for": ["Rh", "Au"], "about": "r²SCAN relaxations, from a learned potential's search, with the other methods as single points on those structures, scaled to their own lattices. They're at 0 K, with one guest in a small periodic cell. In our tests on 14 cases in metals, twice the area moved the lowest segregation energy by 0.04 eV on average (6% of the mean size, and at most 0.20 eV), and the change in the work of separation by 0.05 eV on average (5% of the mean size, and at most 0.39 eV). Harder searches on other potentials found a form over 0.05 eV lower, in the bulk or at the boundary, in none of 40 random cases, and on the faces in 1 of 40. This sort passed its lab check, of the sign of a guest's effect on cohesion in metals. Most of those measurements are loose, and the size of the change is unchecked."}], "members": [{"member": "Ni"}, {"member": "Rh", "note": "In r²SCAN, on the faces, the cell without the guest is magnetic, which may be an artefact.", "r²SCAN": -1.46, "PBEsol": -1.6, "RPBE": -1.33}, {"member": "Au", "r²SCAN": -0.66, "PBEsol": -0.64, "RPBE": -0.46}]}]}